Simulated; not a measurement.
{"title": "O dissolved in TiC, between its sites and at its vacancies", "series": ["Light impurities in TiC, at C vacancies", "Light impurities in TiC, at Ti vacancies", "Light impurities in TiC, between the sites", "O in conducting carbides, at vacancies", "O in conducting carbides, between the sites"], "method": "Plane-wave PAW DFT in VASP 6.6.1, in a neutral periodic cell of the ideal crystal, of fixed size, with no spin–orbit coupling. The supercells have no spin, though PBEsol tested the guest's main structures for a moment. The learned potentials PET-OMat-S 1.0 and PET-MAD-S 1.6 proposed structures and shaped the optimiser's steps, and give none of the values. r²SCAN relaxed them with quicker settings: a coarse 2×2×2 k-mesh, a smearing of 0.2 eV, a cutoff of 400 eV, and softer PAW datasets, some with fewer semicore shells. Those also gave the guest's force constants, by central differences with the host held still. Its final energies are single points at 500 eV, with the recommended or harder datasets, on a 5×5×5 mesh in the coarse mesh's density (Harris's energy), extrapolated from a smearing of 0.1 eV to none. For those each structure was given any symmetry that it had within 0.1 Å, and stretched to those datasets' lattice, which was relaxed at 800 eV. r²SCAN+rVV10, PBEsol and RPBE gave single points at those structures on the coarse mesh, stretched to each one's own lattice (for r²SCAN+rVV10 only to first order, by the pressure), and take r²SCAN's correction for the mesh and its force constants. Each relaxed its own gases and elements.", "search": "Each potential relaxed the guest from starts all over the crystal and within 2.8 Å of each vacancy, and shook the lowest forms. Forms with a neighbour of another element in the vacancy, and the guest at that neighbour's site, were also sought. r²SCAN screened the unlike low ones by single points, and relaxed the likeliest. A lower form can be missed, and the guest meets no other defect or guest. Twenty random cases were searched again, harder and from another seed but with the same potentials. They gave no lower interstitial, and one trap that was 0.04 eV lower. ", "definitions": "A solution energy is that of putting one guest atom in the crystal, in the lowest form found, and is positive where that costs energy. It's static unless it has the zero-point energies, of the guest and the gas alone. At a vacancy the guest may take the empty site or lie beside it, and the removed atom joins its own pure element (diamond; hexagonal close-packed Ti), so those energies are lower in a crystal that is poor in that element, and the sites are not for one equilibrium. A binding energy is that gained when an interstitial guest meets a vacancy that is already there. A solubility is the guests per host atom in equilibrium with 1 bar of each named gas, for an ideal gas and guests that don't meet. Above about −2 it only says how far the guest's activity must fall for the solution to be dilute, and any compound that the guest forms with the host would cap it. Values at a temperature count the guest's own harmonic vibrations and its equivalent places, but not the host's vibrations, expansion, melting or changes of phase, which can be worth a decade or two. A relaxation volume is the defect's swelling of the crystal at a fixed shape: the rise in the cell's pressure times its volume, over the bulk modulus for an even scaling of the perfect crystal. A free crystal's can differ much where the crystal is anisotropic or its atoms shift under pressure, and a small one even in sign. The strain energy is roughly what the even swelling would release, and hasn't been taken off.", "known_errors": "We found no sound measurement for this sort of guest and host, so these values are unchecked. In tests, a still finer mesh moved solution and binding energies by up to 0.07 eV (6%) in eight cases, harder datasets at 600 eV by up to 0.04 eV (1%) in six, and a self-consistent density moved five solution energies by up to 0.03 eV (1%). Seventeen metals' vacancies were within 3% of a second program's. The fine mesh's own correction can be 0.6 eV (20 to 60%), so the other methods, which borrow it, aren't wholly independent. The cell's size wasn't tested. Relaxation volumes come from the coarse mesh, and were up to 12% off for five interstitials, and probably about 20% for copper's vacancy, though one doubtful test gave 50%.", "host": {"name": "TiC", "structure": "rock salt", "space_group": "Fm-3m (225)", "r²SCAN lattice constants, Å": [4.333, 4.333, 4.333], "r²SCAN bulk modulus, under a uniform stretch with no relaxation, GPa": 262, "supercell": "128 sites, about 12 Å or more from their images", "formation energy, eV per atom": {"r²SCAN": -1.03, "r²SCAN+rVV10": -1.05, "PBEsol": -0.92, "RPBE": -0.87}, "r²SCAN mean Bader charges, e": {"Ti": 1.76, "C": -1.76}}, "forms": {"as an interstitial": {"solution energy, eV": {"from O₂ gas": {"static": {"r²SCAN": -1.15, "r²SCAN+rVV10": -1.22, "PBEsol": -1.29, "RPBE": -0.76}, "with zero-point energies": {"r²SCAN": -1.13, "r²SCAN+rVV10": -1.19, "PBEsol": -1.26, "RPBE": -0.73}}, "from H₂O, leaving H₂": {"static": {"r²SCAN": 1.34, "r²SCAN+rVV10": 1.27, "PBEsol": 1.35, "RPBE": 1.61}, "with zero-point energies": {"r²SCAN": 1.11, "r²SCAN+rVV10": 1.04, "PBEsol": 1.12, "RPBE": 1.39}}}, "agreement": "r²SCAN, r²SCAN+rVV10, PBEsol and RPBE put the static solution energy from O₂ gas from -1.29 to -0.76 eV, a spread of 46% of r²SCAN's value.", "log₁₀ of the solubility in this form": {"under O₂": {"100 °C": {"r²SCAN": 11.3, "r²SCAN+rVV10": 12.2, "PBEsol": 13.2, "RPBE": 6.0}, "400 °C": {"r²SCAN": 4.5, "r²SCAN+rVV10": 5.0, "PBEsol": 5.5, "RPBE": 1.5}, "800 °C": {"r²SCAN": 1.4, "r²SCAN+rVV10": 1.7, "PBEsol": 2.1, "RPBE": -0.5}}, "under H₂O and H₂": {"100 °C": {"r²SCAN": -16.9, "r²SCAN+rVV10": -16.0, "PBEsol": -17.2, "RPBE": -20.8}, "400 °C": {"r²SCAN": -10.0, "r²SCAN+rVV10": -9.5, "PBEsol": -10.1, "RPBE": -12.1}, "800 °C": {"r²SCAN": -6.7, "r²SCAN+rVV10": -6.3, "PBEsol": -6.7, "RPBE": -8.0}}}, "r²SCAN's lowest form": {"form": "The guest is on a site of C, 0.2 Å from its centre. An atom of C (2.5 Å from the guest) lies off the sites, or shares one.", "guest's nearest atoms' distances, Å": {"Ti": [2.11, 2.11, 2.11, 2.36, 2.36, 2.36], "C": [2.48]}, "guest's Bader charge, e": -1.35, "guest's Bader volume, Å³": 10.6, "quanta of the guest's vibrations, meV": [49, 49, 56], "relaxation volume, Å³": 6.2, "strain energy of the fixed cell, eV": 0.02, "atoms around the guest (x y z from it, Å)": "Ti -2.10 -0.09 0.09; Ti 0.09 -0.09 -2.10; Ti 0.09 2.10 0.09; Ti 0.02 -2.36 0.02; Ti 0.02 -0.02 2.36; Ti 2.36 -0.02 0.02; C 1.43 -1.43 1.43; C -2.06 -0.10 -2.06; C -2.06 2.06 0.10; C 0.10 2.06 -2.06; C 0.11 2.05 2.28; C 0.11 -2.28 -2.05; C 2.28 2.05 0.11; C 2.28 -0.11 -2.05; C -2.05 -2.28 0.11; C -2.05 -0.11 2.28; C 2.18 -0.30 2.18; C 2.18 -2.18 0.30; C 0.30 -2.18 2.18"}}, "at the C vacancy": {"lone vacancy's formation energy, eV": {"r²SCAN": 0.85, "r²SCAN+rVV10": 0.93, "PBEsol": 0.69, "RPBE": 0.52}, "solution energy, with the making of the vacancy, eV": {"from O₂ gas": {"static": {"r²SCAN": -4.49, "r²SCAN+rVV10": -4.6, "PBEsol": -4.38, "RPBE": -3.8}, "with zero-point energies": {"r²SCAN": -4.46, "r²SCAN+rVV10": -4.58, "PBEsol": -4.35, "RPBE": -3.77}}, "from H₂O, leaving H₂": {"static": {"r²SCAN": -2.0, "r²SCAN+rVV10": -2.12, "PBEsol": -1.74, "RPBE": -1.43}, "with zero-point energies": {"r²SCAN": -2.23, "r²SCAN+rVV10": -2.34, "PBEsol": -1.96, "RPBE": -1.65}}}, "binding energy, eV": {"static": {"r²SCAN": 4.19, "r²SCAN+rVV10": 4.32, "PBEsol": 3.77, "RPBE": 3.56}, "with zero-point energies": {"r²SCAN": 4.19, "r²SCAN+rVV10": 4.32, "PBEsol": 3.78, "RPBE": 3.56}}, "agreement": "r²SCAN, r²SCAN+rVV10, PBEsol and RPBE put the static binding energy from 3.56 to 4.32 eV, a spread of 18% of r²SCAN's value.", "log₁₀ of the vacancies per host atom that would trap half of the guests": {"100 °C": {"r²SCAN": -56.0, "r²SCAN+rVV10": -57.7, "PBEsol": -50.4, "RPBE": -47.5}, "400 °C": {"r²SCAN": -30.8, "r²SCAN+rVV10": -31.7, "PBEsol": -27.7, "RPBE": -26.1}, "800 °C": {"r²SCAN": -19.1, "r²SCAN+rVV10": -19.7, "PBEsol": -17.1, "RPBE": -16.2}}, "in r²SCAN": {"form": "The guest is on a site of C, 0.0 Å from its centre.", "guest's nearest atoms' distances, Å": {"Ti": [2.21, 2.21, 2.21, 2.21, 2.21, 2.21]}, "guest's Bader charge, e": -1.39, "guest's Bader volume, Å³": 10.8, "quanta of the guest's vibrations, meV": [50, 50, 50], "relaxation volume, Å³": -1.6, "strain energy of the fixed cell, eV": 0.0, "atoms around the guest (x y z from it, Å)": "Ti -2.21 0.00 0.00; Ti 0.00 -2.21 0.00; Ti 0.00 0.00 2.21; Ti 0.00 0.00 -2.21; Ti 0.00 2.21 0.00; Ti 2.21 0.00 0.00; C 0.00 2.16 2.16; C 0.00 -2.16 -2.16; C 2.16 0.00 2.16; C 2.16 -2.16 0.00; C -2.16 0.00 -2.16; C -2.16 2.16 0.00; C 2.16 2.16 0.00; C 2.16 0.00 -2.16; C 0.00 2.16 -2.16; C -2.16 -2.16 0.00; C -2.16 0.00 2.16; C 0.00 -2.16 2.16"}}, "at the Ti vacancy": {"lone vacancy's formation energy, eV": {"r²SCAN": 6.5, "r²SCAN+rVV10": 6.71, "PBEsol": 5.8, "RPBE": 5.32}, "solution energy, with the making of the vacancy, eV": {"from O₂ gas": {"static": {"r²SCAN": 1.37, "r²SCAN+rVV10": 1.39, "PBEsol": 0.96, "RPBE": 1.19}, "with zero-point energies": {"r²SCAN": 1.4, "r²SCAN+rVV10": 1.42, "PBEsol": 0.99, "RPBE": 1.23}}, "from H₂O, leaving H₂": {"static": {"r²SCAN": 3.86, "r²SCAN+rVV10": 3.87, "PBEsol": 3.6, "RPBE": 3.56}, "with zero-point energies": {"r²SCAN": 3.64, "r²SCAN+rVV10": 3.65, "PBEsol": 3.38, "RPBE": 3.35}}}, "binding energy, eV": {"static": {"r²SCAN": 3.98, "r²SCAN+rVV10": 4.1, "PBEsol": 3.55, "RPBE": 3.37}, "with zero-point energies": {"r²SCAN": 3.97, "r²SCAN+rVV10": 4.1, "PBEsol": 3.54, "RPBE": 3.37}}, "agreement": "r²SCAN, r²SCAN+rVV10, PBEsol and RPBE put the static binding energy from 3.37 to 4.10 eV, a spread of 18% of r²SCAN's value.", "log₁₀ of the vacancies per host atom that would trap half of the guests": {"100 °C": {"r²SCAN": -53.3, "r²SCAN+rVV10": -55.0, "PBEsol": -47.5, "RPBE": -45.2}, "400 °C": {"r²SCAN": -29.4, "r²SCAN+rVV10": -30.3, "PBEsol": -26.2, "RPBE": -24.9}, "800 °C": {"r²SCAN": -18.3, "r²SCAN+rVV10": -18.9, "PBEsol": -16.3, "RPBE": -15.5}}, "the lone vacancy, in r²SCAN": "Its lowest form found isn't the plain one. Sites with no atom of their own within 0.7 Å: Ti (0.0 Å from the emptied site), C (2.2 Å from the emptied site), C (2.2 Å from the emptied site). An atom of C (0.8 Å from the emptied site) lies off the sites, or shares one. An atom of C (0.8 Å from the emptied site) lies off the sites, or shares one.", "in r²SCAN": {"form": "The guest is on a site of C, 0.17 Å from its centre. Sites with no atom of their own within 0.7 Å: Ti (2.3 Å from the guest), C (4.5 Å from the guest). An atom of C (2.7 Å from the guest) lies off the sites, or shares one. An atom of C (2.7 Å from the guest) lies off the sites, or shares one.", "guest's nearest atoms' distances, Å": {"Ti": [2.06, 2.17, 2.17, 2.17, 2.17], "C": [2.67, 2.67]}, "guest's Bader charge, e": -1.33, "guest's Bader volume, Å³": 10.6, "quanta of the guest's vibrations, meV": [51, 51, 61], "relaxation volume, Å³": -2.7, "strain energy of the fixed cell, eV": 0.0, "atoms around the guest (x y z from it, Å)": "Ti 0.00 0.00 -2.06; Ti -0.01 -2.17 0.13; Ti -2.17 -0.01 0.13; Ti 2.17 0.01 0.13; Ti 0.01 2.17 0.13; C -0.53 -0.53 2.56; C 0.53 0.53 2.56; C -2.17 0.00 -1.99; C 0.00 -2.17 -1.99; C 0.00 2.17 -1.99; C 2.17 0.00 -1.99; C 2.14 -2.14 0.18; C -2.14 2.14 0.18; C 2.15 2.15 0.17; C -2.15 -2.15 0.17; C 1.94 0.05 2.38; C 0.05 1.94 2.38; C -0.05 -1.94 2.38; C -1.94 -0.05 2.38"}}}, "run_times": ["a perfect crystal, relaxed in r²SCAN in VASP, 4 runs (2 atoms): 58 to 251 s each on 32 vCPUs (AMD EPYC).", "a perfect crystal, relaxed in PBEsol in VASP, 3 runs (2 atoms): 49 to 151 s each on 32 vCPUs (AMD EPYC, Intel Xeon).", "a perfect crystal, relaxed in RPBE in VASP, 3 runs (2 atoms): 35 to 138 s each on 32 vCPUs (AMD EPYC, Intel Xeon).", "a perfect crystal, relaxed in r²SCAN+rVV10 in VASP, 3 runs (2 atoms): 68 to 262 s each on 32 vCPUs (AMD EPYC, Intel Xeon).", "a reference gas, relaxed in r²SCAN in VASP, with its vibrations, 3 runs (2 to 3 atoms): 197 to 478 s each on 16 vCPUs (AMD EPYC).", "a reference gas, relaxed in PBEsol in VASP, with its vibrations, 3 runs (2 to 3 atoms): 195 to 297 s each on 16 vCPUs (AMD EPYC, Intel Xeon).", "a reference gas, relaxed in RPBE in VASP, with its vibrations, 3 runs (2 to 3 atoms): 90 to 297 s each on 16 vCPUs (AMD EPYC, Intel Xeon).", "a reference gas, relaxed in r²SCAN+rVV10 in VASP, with its vibrations, 3 runs (2 to 3 atoms): 550 to 1,077 s each on 16 vCPUs (AMD EPYC).", "single points in r²SCAN and r²SCAN+rVV10 in VASP, with Bader charges by critic2, and r²SCAN's levels on the fine mesh, 8 runs (127 to 129 atoms): 2,370 to 7,783 s each on 32 vCPUs (AMD EPYC).", "a PBEsol single point in VASP, on the coarse mesh, 8 runs (127 to 129 atoms): 529 to 1,112 s each on 16 vCPUs (AMD EPYC, Intel Xeon).", "a RPBE single point in VASP, on the coarse mesh, 8 runs (127 to 129 atoms): 695 to 1,604 s each on 16 vCPUs (AMD EPYC, Intel Xeon).", "a search for forms and paths with the learned potential PET-OMat-S 1.0, which only proposes structures (129 atoms): 2,696 s on 8 vCPUs (AMD EPYC).", "a search for forms and paths with the learned potential PET-MAD-S 1.6, which only proposes structures (129 atoms): 5,362 s on 8 vCPUs (AMD EPYC).", "the choice of the next runs, with any further paths from the learned potential PET-OMat-S 1.0, 14 runs: 4 to 255 s each on 4 vCPUs (AMD EPYC, Intel Xeon).", "a r²SCAN single point in VASP, to screen a proposed structure, 84 runs (127 to 129 atoms): 460 to 1,447 s each on 16 vCPUs (AMD EPYC, Intel Xeon).", "a r²SCAN relaxation in VASP, with the guest's force constants, 5 runs (128 to 129 atoms): 1,874 to 2,328 s each on 32 vCPUs (AMD EPYC, Intel Xeon).", "a r²SCAN search for a saddle in VASP, with the guest's force constants and a descent to its ends, 4 runs (129 atoms): 801 to 9,159 s each on 32 vCPUs (AMD EPYC, Intel Xeon).", "a r²SCAN search for a saddle in VASP, from an elastic band, with the guest's force constants and a descent to its ends, 3 runs (129 atoms): 8,237 to 15,430 s each on 32 vCPUs (AMD EPYC, Intel Xeon).", "PBEsol single points in VASP, with and without spin, 4 runs (128 to 129 atoms): 1,691 to 2,668 s each on 16 vCPUs (AMD EPYC, Intel Xeon).", "a search for single sites' forms with the learned potential PET-MAD-S 1.6, which only proposes structures, 2 runs (127 atoms): 496 to 520 s each on 4 vCPUs (AMD EPYC).", "a search for single sites' forms with the learned potential PET-OMat-S 1.0, which only proposes structures, 2 runs (127 atoms): 304 to 370 s each on 4 vCPUs (AMD EPYC).", "a r²SCAN relaxation in VASP, 2 runs (127 atoms): 1,000 to 1,546 s each on 32 vCPUs (AMD EPYC, Intel Xeon).", "a search for the guest's forms at a vacancy with the learned potential PET-OMat-S 1.0, which only proposes structures, 4 runs (128 atoms): 146 to 175 s each on 8 vCPUs (AMD EPYC).", "a search for the guest's forms at a vacancy with the learned potential PET-MAD-S 1.6, which only proposes structures, 2 runs (128 atoms): 144 to 301 s each on 8 vCPUs (AMD EPYC)."]}